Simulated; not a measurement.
{"material": "R-3m LiPb(11-20) on Cmcm Ca₃VN₃(100)", "family": "metals on semiconductors and insulators", "design": {"substrate": "Ca3VN3", "film": "LiPb", "fit": 1}, "method": "One abrupt interface between two stoichiometric slabs in vacuum, at 0 K, with the film strained to the substrate. Indices are on the axes of each space group's standard setting. Each crystal was relaxed beforehand in r²SCAN+rVV10 in VASP. The learned potential PET-MAD ranked its faces and endings, and with D3 chose the arrangement, and but for magnetic metals and some other magnets set the film's thinning and inner displacements and each slab's far face, which DFT holds as they are. r²SCAN+rVV10 in our DFT code (PAW, 480 eV, dipole correction) relaxed up to 6 Å on each side of the interface, and the same atoms of each slab alone, for up to three pairs of endings. The values are those of the pair with the highest work of separation less the cost of its two cuts, which is the potential's less what the bare slabs gain in DFT. Band edges are those of the unstrained bulk crystals in HSE06, plus any spin–orbit shift from r²SCAN in VASP, lined up by the atoms' potentials in each slab's middle, and followed to the interface along any field there.", "check_against_measurements": {"summary": "The barriers were compared with published measurements on 249 pairs, whatever face was measured and with a pair's two barriers related by its measured gap, and were 0.45 eV off for electrons and 0.53 for holes (root mean square), with the largest misses on wide gaps. Their differences between two substrates under one metal beat predicting none, though for electrons only narrowly without the gaps of over 5 eV, but those between two metals on one substrate didn't: they were 0.44 eV off against 0.38, though 70% of those measured at 0.2 eV or more had the right sign. The works were compared with those of 62 pairs, mostly from liquid drops on ceramics or glass and then raised by 28% (the median by which the solid metals' calculated surface energies exceed their liquids' measured surface tensions), and were 0.76 J/m² too high on average, most of all on nitrides, SiC and diamond, and their differences were worse than predicting none (1.04 against 0.54 J/m²). The dipole is unchecked. Where two metals' barriers were calculated to differ by 0.65 eV or more, the measured difference was typically a third of that, so a ranking of metals is the calculation's, and may not hold in real contacts. The 25 electron barriers that were calculated at 0.6 eV or less, with 1.5 eV or more for holes, were 0.5 eV too low on average. About a fifth of the library was added after this comparison: most of its magnets, ordered alloys and semimetals, every crystal of over 24 atoms, and those with Pr, Nd or a noble gas. Eleven electron barriers with those metals, seven of them Cr's, were then 0.77 eV off, or 0.43 without Cr on BN, which was 2.2 eV too low. Three more were stopped unfinished.", "properties": {"electron barrier": {"bar": "missed, with an error in a change of substrate of 0.63 eV, against a bar of 0.40 and 1.31 for predicting no change", "least_change_taken_as_resolved": "0.65 eV"}, "hole barrier": {"bar": "missed, with an error in a change of substrate of 0.80 eV, against a bar of 0.40 and 1.71 for predicting no change", "least_change_taken_as_resolved": "0.8 eV"}}, "failed": {"a barrier's change between two metals on one substrate": "an error of 0.44 eV, against a bar of 0.40 and 0.38 for predicting no change", "work of separation": "an error in a change of 1.04 J/m², against a bar of 0.45 and 0.54 for predicting no change"}}, "known_limit": "Against measurements of liquid metals on crystals with a gap, this method's works of separation did worse than predicting no change. They are those of ideal, clean faces, and can be many times the measured ones, above all on diamond, SiC and nitrides.", "warnings": ["Nothing tests how far the two crystals would react in time, or whether this interface could be grown. Other faces, endings or oxygen contents can give very different values."], "caution": "Some of these results are doubtful; see the notes after them.", "substrate": {"formula": "Ca3VN3", "space_group": "Cmcm", "lattice_lengths_A": [8.495, 10.317, 5.046], "face": "(100)", "cells_in_the_ending": 1, "outer_planes_before_relaxing": "Ca₂N₂, Ca₂V₂N₂ at 1.8 Å", "on_the_relaxed_bare_face": "each element's outermost atom lies at a depth of 0.0 Å for Ca, 0.3 Å for N and 1.8 Å for V", "hse06_gap_eV": 1.91, "r2scan_rvv10_gap_without_spin_orbit_coupling_eV": 1.05, "spin_orbit_coupling_included": false, "bare_ionisation_energy_eV": 2.71, "bare_electron_affinity_eV": 0.81}, "film": {"formula": "LiPb", "space_group": "R-3m", "lattice_lengths_A": [4.973, 4.973, 6.115], "face": "(11-20)", "cells_in_the_ending": 1, "outer_planes_before_relaxing": "LiPb, LiPb at 2.5 Å", "on_the_relaxed_bare_face": "each element's outermost atom lies at a depth of 0.0 Å for Li and 0.0 Å for Pb", "note": "The lattice lengths are the unstrained crystal's, and the bare levels the strained film's.", "bare_work_function_eV": 3.79}, "fit": "3 cells of LiPb(11-20) on 1 of Ca₃VN₃(100), with [1-102] along [001], in 52.1 Å² and 114 atoms; the film is strained by +1.2% and −2.3% in the plane and +0.9% along its normal", "values": {"electron_barrier_eV": 1.31, "hole_barrier_eV": 0.6, "work_of_separation_J_per_m2": 0.77, "shortest_distance_across_A": 2.05, "interface_dipole_eV": 1.68}, "standard_errors": {}, "definitions": {"electron_barrier_eV": "The substrate's conduction edge less the Fermi level.", "hole_barrier_eV": "The Fermi level less the substrate's valence edge.", "work_of_separation_J_per_m2": "The energy to part the interface into two relaxed slabs, with the film still strained.", "shortest_distance_across_A": "The shortest distance between an atom of the substrate and one of the film.", "interface_dipole_eV": "How far joining raises the film's levels against the substrate's, from where a common vacuum level puts them."}, "search": ["the learned potential PET-MAD, with D3's dispersion, relaxed 32 placings, and has a work of separation of 0.85 J/m² for this one", "Ca₃VN₃ ends, before relaxing and in one cell of its face, in Ca₂N₂, Ca₂V₂N₂ at 1.8 Å", "LiPb ends, before relaxing and in one cell of its face, in LiPb, LiPb at 2.5 Å"], "other_endings": [], "bonding": "shortest distance across 2.05 Å (Li–N, the film's atom first); contacts within 1.17 times their covalent radii and 0.7 Å of both atoms' shortest: Li–N 3.8 per nm² at 2.05–2.26 Å, Pb–N 1.9 per nm² at 2.51 Å, Li–V 1.9 per nm² at 2.53 Å, Pb–Ca 5.8 per nm² at 3.16–3.76 Å, Li–Ca 1.9 per nm² at 3.17 Å", "structure": {"cell_A": [[5.046, 0.0, 0.0], [0.0, 10.317, 0.0], [0.0, 0.0, 50.4]], "symbols": "Ca Ca N N Ca Ca V V N N N N Ca Ca Ca Ca N N Ca Ca V V N N N N Ca Ca Ca Ca N N Ca Ca V V N N N N Ca Ca Ca Ca N N Ca Ca V V N N N N Ca Ca Ca Ca N N Ca Ca V V N N N N Ca Ca Ca Ca N N Ca Ca V V N N N N Ca Ca Li Pb Li Pb Li Pb Li Pb Li Pb Li Pb Li Pb Li Pb Li Pb Li Pb Li Pb Li Pb Li Pb Li Pb Li Pb", "substrate_atoms": 84, "positions_from_the_learned_potential_A": [[3.78, 1.05, 6.58], [1.25, 9.26, 6.58], [3.77, 9.15, 6.87], [1.25, 1.17, 6.86], [1.26, 6.21, 8.49], [3.78, 4.1, 8.5], [1.26, 2.07, 8.4], [3.78, 8.24, 8.4], [1.25, 3.87, 8.49], [3.77, 6.44, 8.48], [1.26, 1.3, 10.04], [3.78, 9.01, 10.04], [1.26, 9.14, 10.2], [3.78, 1.16, 10.2], [3.78, 6.37, 10.85], [1.26, 3.95, 10.85], [3.78, 3.89, 11.0], [1.25, 6.43, 10.99], [1.26, 1.12, 12.62], [3.78, 9.2, 12.62], [1.26, 7.19, 12.62], [3.78, 3.12, 12.62], [1.26, 9.01, 12.62], [3.78, 1.31, 12.62], [1.26, 6.44, 14.26], [3.78, 3.88, 14.26], [1.26, 3.97, 14.44], [3.78, 6.35, 14.44], [3.78, 1.19, 15.05], [1.26, 9.12, 15.05], [3.78, 9.03, 15.22], [1.26, 1.28, 15.22], [1.26, 6.28, 16.87], [3.78, 4.04, 16.87], [1.26, 2.03, 16.87], [3.78, 8.28, 16.87], [1.26, 3.85, 16.87], [3.78, 6.47, 16.87], [1.26, 1.28, 18.51], [3.78, 9.03, 18.51], [1.26, 9.12, 18.68], [3.78, 1.19, 18.68], [3.78, 6.35, 19.3], [1.26, 3.97, 19.3], [3.78, 3.88, 19.47], [1.26, 6.44, 19.47], [1.26, 1.12, 21.12], [3.78, 9.2, 21.12], [1.26, 7.19, 21.12], [3.78, 3.12, 21.12], [1.26, 9.01, 21.12], [3.78, 1.31, 21.12], [1.26, 6.44, 22.76], [3.78, 3.88, 22.76], [1.26, 3.97, 22.93], [3.78, 6.35, 22.93], [3.78, 1.19, 23.55], [1.26, 9.12, 23.55], [3.78, 9.03, 23.72], [1.26, 1.28, 23.72], [1.26, 6.28, 25.36], [3.78, 4.04, 25.36], [1.26, 2.03, 25.36], [3.78, 8.28, 25.36], [1.26, 3.85, 25.36], [3.78, 6.47, 25.36], [1.25, 1.29, 27.0], [3.78, 9.05, 26.99], [1.26, 9.16, 27.14], [3.78, 1.17, 27.19], [3.78, 6.34, 27.77], [1.26, 3.97, 27.77], [3.78, 3.85, 27.88], [1.26, 6.47, 27.86], [1.25, 1.03, 29.67], [3.78, 9.22, 29.66], [1.26, 7.21, 29.5], [3.78, 3.09, 29.52], [1.25, 9.02, 29.49], [3.77, 1.29, 29.64], [1.2, 6.28, 30.99], [3.74, 3.89, 31.08], [1.24, 4.04, 31.48], [3.76, 6.14, 31.47], [3.7, 3.74, 43.82], [1.17, 5.46, 43.81], [1.18, 3.73, 41.26], [3.7, 5.45, 41.35], [3.7, 3.73, 38.81], [1.18, 5.45, 38.81], [1.2, 3.36, 36.25], [3.7, 5.23, 36.35], [3.75, 1.99, 31.81], [1.16, 5.45, 34.3], [3.7, 7.18, 43.82], [1.17, 8.9, 43.81], [1.18, 7.17, 41.26], [3.7, 8.89, 41.35], [3.7, 7.17, 38.81], [1.18, 8.89, 38.81], [1.19, 7.31, 36.4], [3.71, 8.96, 36.53], [3.69, 7.24, 34.4], [1.22, 8.25, 32.69], [3.7, 0.3, 43.82], [1.17, 2.02, 43.81], [1.18, 0.29, 41.26], [3.7, 2.01, 41.35], [3.7, 0.29, 38.81], [1.18, 2.01, 38.81], [1.2, 0.23, 36.21], [3.73, 1.86, 35.6], [3.75, 9.85, 33.65], [1.22, 1.27, 33.48]], "relaxed_positions_A": [[3.78, 1.05, 6.58], [1.25, 9.26, 6.58], [3.77, 9.15, 6.87], [1.25, 1.17, 6.86], [1.26, 6.21, 8.49], [3.78, 4.1, 8.5], [1.26, 2.07, 8.4], [3.78, 8.24, 8.4], [1.25, 3.87, 8.49], [3.77, 6.44, 8.48], [1.26, 1.3, 10.04], [3.78, 9.01, 10.04], [1.26, 9.14, 10.2], [3.78, 1.16, 10.2], [3.78, 6.37, 10.85], [1.26, 3.95, 10.85], [3.78, 3.89, 11.0], [1.25, 6.43, 10.99], [1.26, 1.12, 12.62], [3.78, 9.2, 12.62], [1.26, 7.19, 12.62], [3.78, 3.12, 12.62], [1.26, 9.01, 12.62], [3.78, 1.31, 12.62], [1.26, 6.44, 14.26], [3.78, 3.88, 14.26], [1.26, 3.97, 14.44], [3.78, 6.35, 14.44], [3.78, 1.19, 15.05], [1.26, 9.12, 15.05], [3.78, 9.03, 15.22], [1.26, 1.28, 15.22], [1.26, 6.28, 16.87], [3.78, 4.04, 16.87], [1.26, 2.03, 16.87], [3.78, 8.28, 16.87], [1.26, 3.85, 16.87], [3.78, 6.47, 16.87], [1.26, 1.28, 18.51], [3.78, 9.03, 18.51], [1.26, 9.12, 18.68], [3.78, 1.19, 18.68], [3.78, 6.35, 19.3], [1.26, 3.97, 19.3], [3.78, 3.88, 19.47], [1.26, 6.44, 19.47], [1.26, 1.12, 21.12], [3.78, 9.2, 21.12], [1.26, 7.19, 21.12], [3.78, 3.12, 21.12], [1.26, 9.01, 21.12], [3.78, 1.31, 21.12], [1.26, 6.44, 22.76], [3.78, 3.88, 22.76], [1.26, 3.97, 22.93], [3.78, 6.35, 22.93], [3.78, 1.19, 23.55], [1.26, 9.12, 23.55], [3.78, 9.03, 23.72], [1.26, 1.28, 23.72], [1.26, 6.28, 25.36], [3.78, 4.04, 25.36], [1.26, 2.03, 25.36], [3.78, 8.28, 25.36], [1.26, 3.85, 25.36], [3.78, 6.47, 25.36], [1.26, 1.29, 27.01], [3.78, 9.06, 26.99], [1.26, 9.15, 27.11], [3.78, 1.2, 27.17], [3.78, 6.35, 27.79], [1.26, 3.97, 27.79], [3.78, 3.87, 27.9], [1.26, 6.48, 27.91], [1.26, 1.06, 29.62], [3.78, 9.25, 29.57], [1.26, 7.26, 29.53], [3.78, 3.12, 29.54], [1.25, 9.05, 29.48], [3.78, 1.32, 29.64], [1.22, 6.38, 31.09], [3.75, 3.92, 31.12], [1.24, 4.08, 31.48], [3.77, 6.19, 31.49], [3.67, 3.7, 43.97], [1.14, 5.42, 43.95], [1.15, 3.7, 41.4], [3.67, 5.41, 41.5], [3.67, 3.69, 38.95], [1.15, 5.41, 38.95], [1.2, 3.27, 36.45], [3.71, 5.11, 36.52], [3.76, 1.99, 31.8], [1.17, 5.23, 34.43], [3.67, 7.14, 43.97], [1.14, 8.86, 43.95], [1.15, 7.14, 41.4], [3.67, 8.85, 41.5], [3.67, 7.13, 38.95], [1.15, 8.85, 38.95], [1.2, 7.23, 36.51], [3.72, 8.95, 36.6], [3.72, 7.09, 34.53], [1.23, 8.02, 32.98], [3.67, 0.26, 43.97], [1.14, 1.98, 43.95], [1.15, 0.26, 41.4], [3.67, 1.98, 41.5], [3.67, 0.25, 38.95], [1.15, 1.97, 38.95], [1.2, 0.21, 36.29], [3.73, 1.83, 35.44], [3.76, 9.66, 33.63], [1.23, 1.12, 33.38]], "largest_force_eV_per_A": 0.042}, "notes_on_the_results": {"warnings": ["The joined cell has rearranged, moving an atom of Li in LiPb by 2.7 Å, and another search could end elsewhere.", "The crystals have begun to react or mix, and the values include that. These atoms have lost at least half of their shortest bonds to their own crystal, and are bonded to the other: 1 Li of LiPb (from Pb to N)."]}, "run_times": ["structure search with the learned potential PET-MAD and D3 (114 atoms): 174 s on 16 vCPUs (AMD EPYC).", "r²SCAN+rVV10 potentials and edges of a bulk crystal in our DFT code (14 atoms): 5 s on 16 vCPUs (AMD EPYC).", "HSE06 band edges of a bulk crystal in our DFT code (14 atoms): 10 s on 16 vCPUs (AMD EPYC).", "r²SCAN+rVV10 relaxation of a slab in our DFT code, 3 runs (30 to 114 atoms): 37 to 593 s each on 16 vCPUs (Intel Xeon).", "r²SCAN+rVV10 single point of a slab in our DFT code, 3 runs (30 to 114 atoms): 27 to 538 s each on 16 vCPUs (Intel Xeon)."]}